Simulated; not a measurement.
{"series": "added HBr (1 for each (1×1) cell), on bare (111) faces of the class: oxide", "what_changes": "the material, and with it the slab's cell and thickness", "about": "These values are gathered from the members' own records, and the series may have further members that aren't given here. A pair of members is compared in the methods that have both. The methods disagree on it if two put it in opposite orders, each by more than any stated margin, and it's otherwise too close to tell if one is within that margin. Signs are counted likewise. A percentage is null where the mean size is within the margin. Agreement between methods doesn't show that they're right.", "quantities": [{"quantity": "the mean energy of HBr(g) → HBr(surface, split or whole), in eV", "methods_and_checks": ["r²SCAN+rVV10, on the lowest structures that a search on learned potentials and DFT's relaxations found. A mean or a change counts from the starting surface. RPBE, rev-vdW-DF2 and HSE06 are single points on the r²SCAN+rVV10 structures and lattice, and of those only rev-vdW-DF2 has dispersion. The cell keeps the untreated lattice, so a modified layer can be strained. Energies have no zero-point, thermal or spin–orbit terms, and none is a barrier. These values haven't been checked against measurements."], "members": [{"member": "bare bixbyite In₂O₃(111), at 0.6 per nm²", "note": "The added atoms lie on the surface, and break none of its back bonds. Still whole: 0 of the 1 HBr.", "r²SCAN+rVV10": -3.05, "RPBE": -2.06, "rev-vdW-DF2": -2.65, "HSE06": -2.68}, {"member": "bare bixbyite Y₂O₃(111), at 0.5 per nm²", "note": "The added atoms lie on the surface, and break none of its back bonds. Still whole: 0 of the 1 HBr.", "r²SCAN+rVV10": -3.66, "RPBE": -2.78, "rev-vdW-DF2": -3.3, "HSE06": -3.36}], "agreement": {"margin": 0.03, "all methods": {"on_each_member's_sign": {"agree": 2, "disagree": 0}, "on_each_pair's_order": {"agree": 1, "disagree": 0}}, "RPBE against r²SCAN+rVV10": {"on_each_member's_sign": {"agree": 2, "disagree": 0}, "on_each_pair's_order": {"agree": 1, "disagree": 0}, "mean_difference": 0.935, "mean_absolute_difference_as_percent_of_the_mean_size": 27.9, "mean_absolute_difference_in_changes_between_members_as_percent_of_their_mean_size": 18.0}, "rev-vdW-DF2 against r²SCAN+rVV10": {"on_each_member's_sign": {"agree": 2, "disagree": 0}, "on_each_pair's_order": {"agree": 1, "disagree": 0}, "mean_difference": 0.38, "mean_absolute_difference_as_percent_of_the_mean_size": 11.3, "mean_absolute_difference_in_changes_between_members_as_percent_of_their_mean_size": 6.6}, "HSE06 against r²SCAN+rVV10": {"on_each_member's_sign": {"agree": 2, "disagree": 0}, "on_each_pair's_order": {"agree": 1, "disagree": 0}, "mean_difference": 0.335, "mean_absolute_difference_as_percent_of_the_mean_size": 10.0, "mean_absolute_difference_in_changes_between_members_as_percent_of_their_mean_size": 11.5}}}, {"quantity": "the rise of the vacuum level over the slab's inside, in eV", "methods_and_checks": ["r²SCAN+rVV10, on the lowest structures that a search on learned potentials and DFT's relaxations found. A mean or a change counts from the starting surface. RPBE, rev-vdW-DF2 and HSE06 are single points on the r²SCAN+rVV10 structures and lattice, and of those only rev-vdW-DF2 has dispersion. The cell keeps the untreated lattice, so a modified layer can be strained. Energies have no zero-point, thermal or spin–orbit terms, and none is a barrier. These values haven't been checked against measurements."], "members": [{"member": "bare bixbyite In₂O₃(111), at 0.6 per nm²", "r²SCAN+rVV10": -0.03, "RPBE": -0.01, "rev-vdW-DF2": -0.04, "HSE06": -0.01}, {"member": "bare bixbyite Y₂O₃(111), at 0.5 per nm²", "r²SCAN+rVV10": 0.1, "RPBE": 0.11, "rev-vdW-DF2": 0.08, "HSE06": 0.11}], "agreement": {"margin": 0.03, "all methods": {"on_each_member's_sign": {"agree": 1, "disagree": 0, "too_close_to_tell": 1}, "on_each_pair's_order": {"agree": 1, "disagree": 0}}, "RPBE against r²SCAN+rVV10": {"on_each_member's_sign": {"agree": 1, "disagree": 0, "too_close_to_tell": 1}, "on_each_pair's_order": {"agree": 1, "disagree": 0}, "mean_difference": 0.015, "mean_absolute_difference_as_percent_of_the_mean_size": 23.1, "mean_absolute_difference_in_changes_between_members_as_percent_of_their_mean_size": 7.7}, "rev-vdW-DF2 against r²SCAN+rVV10": {"on_each_member's_sign": {"agree": 1, "disagree": 0, "too_close_to_tell": 1}, "on_each_pair's_order": {"agree": 1, "disagree": 0}, "mean_difference": -0.015, "mean_absolute_difference_as_percent_of_the_mean_size": 23.1, "mean_absolute_difference_in_changes_between_members_as_percent_of_their_mean_size": 7.7}, "HSE06 against r²SCAN+rVV10": {"on_each_member's_sign": {"agree": 1, "disagree": 0, "too_close_to_tell": 1}, "on_each_pair's_order": {"agree": 1, "disagree": 0}, "mean_difference": 0.015, "mean_absolute_difference_as_percent_of_the_mean_size": 23.1, "mean_absolute_difference_in_changes_between_members_as_percent_of_their_mean_size": 7.7}}}]}